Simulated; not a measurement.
{"formula": "Na3CrN3", "space_group": "Cmc2_1", "property": "orbital make-up of the electronic states", "method": {"name": "r²SCAN, with Löwdin's projections of the states", "program": "our DFT code", "known_error": "In our tests on 61 crystals, our DFT code and VASP agreed within 0.05 eV on a centre and 1 point on a share nine times in ten, but another choice of orbitals often changes a share by 10 to 60% of itself, and typically moves a centre by 0.1 eV, or by 0.3 for an early metal's d and 0.7 for a metal's p."}, "notes": ["Our DFT code projects the states on free atoms' orbitals, made orthogonal by Löwdin's method, and our own script averages over energy, so counts and shares are approximate.", "A shell's centre is the mean energy of the middle 80% of its filled states, over all its element's atoms, and its marks are the means around their 10% and 90% points. Its count includes its share of the bonds, so a formally empty shell has one too.", "What a shell has below the lowest energy that is counted, as in the 2s bands of N, O and F, is left out, so its count can be short.", "Energies are from the valence-band top, and states are counted down to −12 eV. A shell may have gaps between its marks, so its centre is a mean and needn't be a level. Weight in a distant band can pull a mark far out, and the centre too.", "The shares of the highest filled and the lowest empty state are means over any states that are degenerate with them. Those within 0.3 eV can differ, since a flatter band nearby can outweigh that state.", "The rest of the states lies in shells that aren't named, such as most elements' outer s, or in no orbital, as between the atoms. Most metals' empty p shells aren't projected on, so their neighbours' counts and shares take in part of that weight."], "structure": {"cell": {"a": 10.545, "b": 6.221, "c": 5.848}, "sites": [["Na", "4a", 0, 0.1404, 0], ["Na", "8b", 0.2288, 0.4842, 0.206], ["Cr", "4a", 0, 0.3371, 0.4701], ["N", "4a", 0, 0.4637, 0.7561], ["N", "8b", 0.1318, 0.1881, 0.4428]], "relaxed_in": "r²SCAN", "starting_structure": "a guess, made by putting other elements into another crystal's structure, and relaxing or resizing it with learned potentials"}, "values": {"filled_shells": {"Cr 3d": {"electrons_per_atom": 4.3, "centre_eV": -3.6, "lower_mark_eV": -4.4, "upper_mark_eV": -2.3}, "N 2p": {"electrons_per_atom": 4.2, "centre_eV": -2.34, "lower_mark_eV": -4.2, "upper_mark_eV": -0.3}}, "shares_within_0.3_eV_of_the_valence_band_top_percent": {"N 2p": 96, "Cr 3d": 1, "the rest": 3}, "shares_within_0.3_eV_of_the_conduction_band_bottom_percent": {"Cr 3d": 60, "N 2p": 30, "the rest": 10}, "shares_of_the_highest_filled_state_percent": {"N 2p": 98, "the rest": 2}, "shares_of_the_lowest_empty_state_percent": {"Cr 3d": 60, "N 2p": 30, "the rest": 10}}, "ground_state": {"method": "r²SCAN", "program": "our DFT code", "energy_above_hull_meV_per_atom": 0, "magnetic_order": "none"}, "notes_on_the_results": {"notes": ["The remaining notes are on the crystal's structure and ground state.", "At its size, the gap in r²SCAN is typically 20 to 40% too narrow, by our tests, and can be under half the real one."]}, "run_times": {"this_property": ["Our DFT code, r²SCAN single point with density of states (14 atoms, 180 k-points, 1,210-point k-mesh for the density of states): 22 s on 16 vCPUs (AMD EPYC)."]}}